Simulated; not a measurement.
{"reaction": "TaCp(CO)4 + AlH3 → TaH(CO)4 + AlH2Cp", "what": "Exchange of ligands in the gas: Cp on Ta changes places with H on the Al of AlH3.", "abbreviations": {"Cp": "cyclopentadienyl, C5H5"}, "about": "One reaction of two uncharged molecules in the gas. The first is a precursor for atomic layer or chemical vapour deposition, a fragment of one or the product of its earlier exchanges, and the other a co-reactant, etchant, by-product or radical that it may meet. Such reactions run where doses overlap, and are only analogues of those on a surface. The reaction was listed by rule, so the same pair may react faster in another way, and its molecules may never have been made. Each is taken as a monomer, though some, such as BH3 and many of Al's, dimerise. Formulas show which atoms are joined, and no multiple bonds.", "method": {"program": "PySCF 2.15.1, in Gaussian basis sets with density fitting. Elements beyond Kr have scalar-relativistic core potentials, and lighter ones no relativity.", "search": "The learned potential OrbMol-v2 searched each molecule's shapes, conformers and spins. It sought the path from random guesses with the bonds half made, and by drawing the free molecules together, and followed each saddle down on both sides. Isomers of one complex are taken to interconvert freely.", "structures": "The lowest few forms of each molecule and the lowest path's saddles were relaxed in ωB97X-D3(BJ), in def2-TZVP with def2-SVP on C and H. So were that path's intermediates, and the reactants' complex and the deepest one where the potential binds them by over 34 kJ/mol, in one whole spin. That functional also gave the harmonic vibrations (by finite differences), the dipoles, the Mayer bond orders and the Hirshfeld charges, whose free atoms are spherical, spin-restricted Hartree–Fock ones.", "energies": "Single points on those structures in def2-TZVPD, with no counterpoise correction. ωB97M-V is the main method, and each molecule has the spin that is lowest in it. Open shells are unrestricted, and so is a singlet saddle, pair's complex or molecule with a partly filled d shell, where ωB97X-D3(BJ) finds that lower. Those states were tested for stability only in that functional, from which the others start. The d⁰ molecules of Cr, Ru and Os were tested too, unless a doubt says otherwise, but are taken as open shells only where all four functionals prefer that by 8 kJ/mol or more, since exact exchange favours it. Other singlet molecules are restricted and untested. r²SCAN has no exact exchange, and usually puts barriers too low. Spin–orbit coupling is left out, but for the levels of free O, OH and halogen atoms, which are from separate first-order PBE0 runs in our DFT code.", "thermal_terms": "Ideal gases at 1 bar, of rigid rotors with unscaled harmonic vibrations, each in one conformer. The entropy of modes under about 100 cm⁻¹ is damped by Grimme's formula. All the methods share these terms.", "rates": "Transition-state theory from the free reactants over each saddle, with Eckart's tunnelling. That is in series with their meeting, as hard spheres 5 Å across, and with the products' parting, by detailed balance with such a meeting (or for a single product, with its falling apart at kT/h). They're forward rates, in the limit of high pressure, with any complex in a steady state. An error of 10 kJ/mol changes one eightfold at 300 °C. The shared entropies' error can be tenfold too, and isn't in the spread."}, "known_errors": ["Against measurements on small molecules, ωB97M-V missed three of our five marks. Its reaction enthalpies are off by 7 kJ/mol on average (8%) in 27 cases with no transition metal, which passed, and by 20 (24%) in 14 with one, which missed. Its 16 rates of abstraction are off threefold on average, which passed. Its 12 other rates are off twentyfold, and their changes between like cases by 106%, which missed. The worst are its only two of transition metals: Ti(NMe2)4 with NH3 is ten million times too slow, for no known reason, and Fe(CO)4 with H2, which changes spin, 20,000 times too fast. Its 20 activation energies are off by 7 kJ/mol (42%), which missed. In that order CCSD(T), which lacks that Ti case, is off by 6%, 16%, elevenfold, eightfold and 21%. Four more cases have no calculated rate. Nearly all the rates are of silanes and germanes, and none is of Mo, W, Ru, Rh or Ir, nor of an exchange between centres, a silylation, an addition to an oxo or a transfer of O.", "In 47 random cases with a rate, most of them small, a separate search from other random starts gave one over ten times higher in 1 (2%), by 300,000 times, and over ten times lower in 2.", "DFT refines only the potential's lowest saddle for a stage, unless that fails. "], "molecules": {"TaCp(CO)4": {"spin": "singlet", "reacting_bonds": ["Ta–C 2.39 Å, order 0.40; summed over that group's 5 donor atoms, 1.89"], "charges_e": ["Ta +0.17"], "dipole_D": 4.14, "symmetry_number": 1}, "AlH3": {"spin": "singlet", "reacting_bonds": ["Al–H 1.59 Å, order 0.95"], "charges_e": ["Al +0.49"], "dipole_D": 0.0, "symmetry_number": 6}, "TaH(CO)4": {"spin": "singlet", "reacting_bonds": ["Ta–H 1.87 Å, order 0.96"], "charges_e": ["Ta +0.35"], "dipole_D": 0.6, "symmetry_number": 4}, "AlH2Cp": {"spin": "singlet", "reacting_bonds": ["Al–C 2.23 Å, order 0.35; summed over that group's 5 donor atoms, 1.88"], "charges_e": ["Al +0.40"], "dipole_D": 1.88, "symmetry_number": 1}}, "reaction_enthalpy_at_298_K_kJ_mol": {"ωB97M-V": 232.9, "PW6B95-D3(BJ)": 227.5, "PBE0-D3(BJ)": 223.6, "r²SCAN-D4": 217.0, "range": "15.9 kJ/mol, 7% of their mean size", "signs": "agree"}, "of_which_zero_point_kJ_mol": -2.2, "reaction_entropy_at_298_K_J_mol_K": 37.2, "ωB97M-V_reaction_free_energy_at_1_bar_kJ_mol": {"100 °C": 218.4, "200 °C": 213.6, "300 °C": 208.6, "400 °C": 203.4}, "paths": [{"whole_spin": "singlet", "tries": 64, "path": "The lowest found. A lower one may exist.", "stages": [{"imaginary_mode_cm-1": "128i", "enthalpy_over_the_free_reactants_at_298_K_kJ_mol": {"ωB97M-V": 68.1, "PW6B95-D3(BJ)": 53.9, "PBE0-D3(BJ)": 56.0, "r²SCAN-D4": 56.8, "range": "14.2 kJ/mol, 24% of their mean size", "signs": "agree"}, "of_which_zero_point_kJ_mol": 8.7, "entropy_at_298_K_J_mol_K": -167.4, "parting": ["Ta–C 2.49 Å, order 0.29; summed over that group's 5 donor atoms, 1.26", "Al–H 1.63 Å, order 0.69"], "forming": ["Ta–H 2.19 Å, order 0.18", "Al–C 2.28 Å, order 0.38; summed over that group's 5 donor atoms, 0.49"], "other_bonds_between_the_two": ["Ta–Al 2.99 Å, order 0.17"], "charge_on_the_first_reactants_atoms_e": 0.14, "structure_Å": "Ta 0.00 0.00 0.00; C 0.64 0.88 2.50; H 0.82 0.51 3.52; C 1.72 0.97 1.53; H 2.66 0.43 1.58; C 1.39 1.98 0.62; H 2.00 2.33 -0.21; C 0.08 2.47 0.94; H -0.47 3.24 0.40; C -0.32 1.87 2.14; H -1.26 2.06 2.67; C 1.53 -0.03 -1.41; O 2.35 -0.10 -2.21; C -0.77 0.59 -1.83; O -1.17 0.95 -2.84; C 0.79 -1.91 -0.09; O 1.26 -2.95 -0.12; C -1.52 -1.36 -0.59; O -2.31 -2.11 -0.92; Al -0.99 -0.70 2.73; H -1.71 -0.06 3.98; H -1.71 -0.24 1.34; H -0.34 -2.15 2.81"}, {"no_barrier": "On the potential the free products can fall together into an intermediate with both the old and the new bonds with no barrier. ωB97X-D3(BJ) single points at 26 places on that approach, from +16 to -260 kJ/mol over those molecules in their lowest spins, show none over 4 kJ/mol, though one between two of them wouldn't show, and that functional and basis tend to bind more than ωB97M-V does."}], "lowest_complexes_found": [{"what": "the reactants' complex", "enthalpy_over_the_free_reactants_at_298_K_kJ_mol": {"ωB97M-V": -40.7, "PW6B95-D3(BJ)": -41.1, "PBE0-D3(BJ)": -41.1, "r²SCAN-D4": -44.0, "range": "3.3 kJ/mol, 8% of their mean size", "signs": "agree"}, "entropy_at_298_K_J_mol_K": -134.4, "parting": ["Ta–C 2.38 Å, order 0.42; summed over that group's 5 donor atoms, 1.98", "Al–H 1.60 Å, order 0.94"], "forming": ["Ta–H 4.32 Å, order 0.00", "Al–C 4.20 Å, order 0.00"], "other_bonds_between_the_two": ["O–Al 2.09 Å, order 0.35"], "charge_on_the_first_reactants_atoms_e": 0.25}, {"what": "an intermediate with both the old and the new bonds", "enthalpy_over_the_free_reactants_at_298_K_kJ_mol": {"ωB97M-V": 39.6, "PW6B95-D3(BJ)": 33.1, "PBE0-D3(BJ)": 24.7, "r²SCAN-D4": 20.3, "range": "19.3 kJ/mol, 66% of their mean size", "signs": "agree"}, "entropy_at_298_K_J_mol_K": -150.3, "parting": ["Ta–C 2.48 Å, order 0.36; summed over that group's 5 donor atoms, 0.98", "Al–H 1.64 Å, order 0.50"], "forming": ["Ta–H 1.92 Å, order 0.41", "Al–C 2.13 Å, order 0.51; summed over that group's 5 donor atoms, 0.68"], "other_bonds_between_the_two": ["Ta–Al 3.23 Å, order 0.22"], "charge_on_the_first_reactants_atoms_e": 0.13}]}], "rates": {"°C": [100, 200, 300, 400], "log10_rate_constant_cm3_per_molecule_and_s": {"ωB97M-V": [-40.1, -33.1, -28.5, -25.2], "PW6B95-D3(BJ)": [-39.4, -32.5, -28.0, -24.8], "PBE0-D3(BJ)": [-38.9, -32.1, -27.7, -24.5], "r²SCAN-D4": [-37.9, -31.4, -27.0, -24.0], "range": [2.2, 1.7, 1.5, 1.2]}, "ωB97M-V_log10_chance_per_collision": [-30.8, -23.8, -19.2, -16.0], "ωB97M-V_limited_at_300_°C_by": "the products' parting, so this is only a ceiling, and the need to line up can make the real rate far lower", "ωB97M-V_tunnelling_factor_at_the_highest_saddle": [1.0, 1.0, 1.0, 1.0]}, "run_times": ["search over shapes, conformers and spins, with the learned potential OrbMol-v2, 4 runs (4 to 19 atoms): 13 to 161 s each on 4 vCPUs (AMD EPYC, Intel Xeon).", "ωB97X-D3(BJ) relaxations and vibrations, and single points in four functionals, in PySCF, 2 runs (10 to 19 atoms): 1,791 to 4,039 s each on 16 vCPUs (AMD EPYC).", "ωB97X-D3(BJ) relaxations and vibrations, and single points in four functionals, in PySCF, 2 runs (4 to 13 atoms): 15 to 369 s each on 4 vCPUs (AMD EPYC, Intel Xeon).", "search for a reaction's path, with the learned potential OrbMol-v2 (23 atoms): 669 s on 16 vCPUs (AMD EPYC).", "ωB97X-D3(BJ) saddle search and vibrations, and single points in four functionals, in PySCF (23 atoms): 3,061 s on 16 vCPUs (Intel Xeon).", "ωB97X-D3(BJ) single points along a path, in PySCF (23 atoms): 1,544 s on 16 vCPUs (Intel Xeon).", "ωB97X-D3(BJ) relaxation of a complex, its vibrations, and single points in four functionals, in PySCF, 2 runs (23 atoms): 5,256 to 5,547 s each on 16 vCPUs (AMD EPYC, Intel Xeon)."]}